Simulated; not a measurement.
{"formula": "CoPS", "space_group": "Pbca", "property": "lattice thermal conductivity", "of": {"temperature_K": 300}, "method": {"name": "the phonons' Boltzmann equation with three-phonon, four-phonon and isotope scattering, and wave-like tunnelling between branches, on forces from r²SCAN", "program": "The DFT code, phono3py 4.13 and FourPhonon 1.3, with our own scripts for the force constants", "known_error": "In our test of r²SCAN near 300 K on 44 crystals that are bonded in three dimensions, it lay typically 13% above single crystals' measured values and 50% above polycrystals', and one in ten was off by a factor of 2."}, "notes": ["The conductivity is a mean over directions, for the perfect lattice as it is at 0 K, whether or not that survives to this temperature.", "The force constants were fitted to the forces in 58 randomly displaced supercells, with Born charges found by perturbation theory with r²SCAN.", "The strongest bonds set the cubic forces' share, which says little of a loosely held atom.", "The carriers' medians are weighted by the heat that each mode carries, and that of the free path needn't be the product of the other two. These medians follow whichever modes still carry the heat, so more scattering can raise them.", "Branches are counted from the lowest at each wavevector.", "The phonons' mesh has 405 wavevectors, and a listed mode's share of the heat is that of all its equivalent wavevectors together. The modes nearest Γ also stand for the longer waves that the mesh misses, so their shares, and those of the lowest frequencies, depend on the mesh.", "Tunnelling between branches is in the conductivity, and is left out of the shares of the heat and of the medians.", "The grains' walls are taken to scatter every phonon. The values by axis within one grain include tunnelling.", "The crystal is taken as perfectly ordered, and any mixing of its elements on one kind of site, as in a solid solution, would usually lower the conductivity, and greatly if their masses differ widely.", "Wavevectors q are in the reciprocal axes of the conventional cell.", "The remaining notes are on the crystal's structure and ground state.", "The gap in r²SCAN is typically 20 to 30% too narrow, by our tests."], "structure": {"cell": {"a": 5.404, "b": 5.462, "c": 10.826}, "sites": [["Co", "8c", 0.0051, 0.1845, 0.1256], ["P", "8c", 0.1204, 0.6862, 0.5684], ["S", "8c", 0.1156, 0.0767, 0.3233]], "relaxed_in": "r²SCAN", "starting_structure": "a guess, made by putting other elements into another crystal's structure, and relaxing or resizing it with learned potentials"}, "values": {"conductivity_W_per_m_K": 39, "conductivity_by_axis_W_per_m_K": {"a": 42, "b": 41, "c": 35}, "isotopically_pure_conductivity_W_per_m_K": 40, "conductivity_in_100_nm_grains_W_per_m_K": 21, "conductivity_by_axis_within_one_100_nm_grain_W_per_m_K": {"a": 22, "b": 23, "c": 18}, "frequency_below_which_heat_is_carried_in_100_nm_grains_cm-1": {"50%": 166, "90%": 272}, "percent_of_heat_by_the_lowest_three_branches_in_100_nm_grains": 40, "lattice_thermal_diffusivity_mm2_per_s": 16, "isochoric_heat_capacity_MJ_per_m3_K": 2.53, "heat_carriers": {"median_free_path_nm": 72, "median_speed_km_per_s": 4.3, "median_lifetime_ps": 19, "percent_of_heat_capacity_that_carries_half_the_heat": 3.0}, "frequency_below_which_heat_is_carried_cm-1": {"50%": 137, "90%": 243}, "percent_of_heat_by_frequency_cm-1": {"0 to 50": 8, "50 to 100": 23, "100 to 150": 24, "150 to 200": 23, "200 to 250": 12, "250 to 300": 5, "over 300": 3}, "percent_of_heat_by_branch": {"1": 22, "2": 15, "3": 17, "4": 6, "5": 7, "6": 5, "7 to 72": 27}, "modes_that_carry_the_most_heat": [{"branch": 3, "at": "q = (1/9, 1/9, 1/5)", "equivalent_wavevectors": 8, "frequency_cm-1": 87, "speed_km_per_s": 7.4, "lifetime_ps": 33, "percent_of_heat": 1.7}, {"branch": 3, "at": "q = (1/9, 0, 1/5)", "equivalent_wavevectors": 4, "frequency_cm-1": 74, "speed_km_per_s": 7.8, "lifetime_ps": 41, "percent_of_heat": 1.3}, {"branch": 1, "at": "q = (0, 0, 1/5)", "equivalent_wavevectors": 2, "frequency_cm-1": 27, "speed_km_per_s": 4.4, "lifetime_ps": 220, "percent_of_heat": 1.2}, {"branch": 3, "at": "q = (1/9, 0, 0)", "equivalent_wavevectors": 2, "frequency_cm-1": 60, "speed_km_per_s": 8.6, "lifetime_ps": 48, "percent_of_heat": 1.1}, {"branch": 1, "at": "q = (0, 1/9, 0)", "equivalent_wavevectors": 2, "frequency_cm-1": 30, "speed_km_per_s": 4.4, "lifetime_ps": 180, "percent_of_heat": 1.1}, {"branch": 3, "at": "q = (1/9, 1/9, 0)", "equivalent_wavevectors": 4, "frequency_cm-1": 76, "speed_km_per_s": 7.7, "lifetime_ps": 35, "percent_of_heat": 1.1}, {"branch": 3, "at": "q = (0, 1/9, 1/5)", "equivalent_wavevectors": 4, "frequency_cm-1": 70, "speed_km_per_s": 7.4, "lifetime_ps": 38, "percent_of_heat": 1.1}, {"branch": 1, "at": "q = (1/9, 0, 0)", "equivalent_wavevectors": 2, "frequency_cm-1": 33, "speed_km_per_s": 4.7, "lifetime_ps": 140, "percent_of_heat": 1.0}], "heat_capacity_weighted_anharmonic_linewidth_percent_of_frequency": 0.16, "cubic_forces_at_classical_thermal_displacements_percent_of_harmonic": 11, "four_phonon_percent_of_heat_carrying_phonons_scattering": 3, "tunnelling_percent_of_conductivity": 1}, "ground_state": {"method": "r²SCAN", "program": "dft", "energy_above_hull_meV_per_atom": 0, "magnetic_order": "none"}, "notes_on_the_results": {"notes": ["The conductivity would be 4% higher without four-phonon scattering, and 1% lower in the relaxation-time approximation.", "Our own correction for the longest sound waves, which phono3py's mesh samples poorly, gives 8% of the conductivity.", "By the fitted force constants, the lowest optical mode at Γ is 127 cm⁻¹, moving the atoms mostly along b, with 47% of its kinetic energy on Co, 36% on S and 18% on P; and the lowest mode of the waves that double the cell, at q = (0, 0, 1/2), is 67 cm⁻¹, moving the atoms mostly along b, with 48% of its kinetic energy on Co, 27% on S and 25% on P. A mode can be low because its atoms are heavy, so these shares needn't show which atom is held most loosely.", "A separate calculation of its harmonic spectrum, by frozen waves, found no imaginary mode at its own wavevectors."]}, "run_times": {"this_property": ["Drawing of randomly displaced supercells: 2 s on 4 vCPUs (AMD EPYC).", "r²SCAN single point, 62 runs: from 13 s (72 atoms, 12 k-points) to 64 s (120 atoms, 2×2×2 k-mesh) on 16 vCPUs, summing to 33 min.", "r²SCAN DFPT permittivity and Born charges with their ground state (24 atoms, 64 k-points, further k-points of its own for the field's response): 45 s on 16 vCPUs (AMD EPYC).", "phono3py and FourPhonon, phonon Boltzmann transport with three-phonon scattering and randomly sampled four-phonon processes, after a fit of force constants to given forces (24 atoms, 405 three-phonon q-points): 7.3 min on 16 vCPUs (AMD EPYC).", "Together these used 11 vCPU-hours."]}}